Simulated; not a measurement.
{"material": "Cmcm V₂B₃(010) on P6₃/mmc MoTe₂(0001)", "family": "metals on semiconductors and insulators", "design": {"substrate": "MoTe2", "film": "V2B3", "fit": 1}, "method": "One abrupt interface between two stoichiometric slabs in vacuum, at 0 K, with the film strained to the substrate. Indices are on the axes of each space group's standard setting. Each crystal was relaxed beforehand in r²SCAN+rVV10 in VASP. The learned potential PET-MAD ranked its faces and endings, and with D3 chose the arrangement, and but for magnetic metals and some other magnets set the film's thinning and inner displacements and each slab's far face, which DFT holds as they are. r²SCAN+rVV10 in our DFT code (PAW, 480 eV, dipole correction) relaxed up to 6 Å on each side of the interface, and the same atoms of each slab alone, for up to three pairs of endings. The values are those of the pair with the highest work of separation less the cost of its two cuts, which is the potential's less what the bare slabs gain in DFT. Band edges are those of the unstrained bulk crystals in HSE06, plus any spin–orbit shift from r²SCAN in VASP, lined up by the atoms' potentials in each slab's middle, and followed to the interface along any field there.", "check_against_measurements": {"summary": "The barriers were compared with published measurements on 249 pairs, whatever face was measured and with a pair's two barriers related by its measured gap, and were 0.45 eV off for electrons and 0.53 for holes (root mean square), with the largest misses on wide gaps. Their differences between two substrates under one metal beat predicting none, though for electrons only narrowly without the gaps of over 5 eV, but those between two metals on one substrate didn't: they were 0.44 eV off against 0.38, though 70% of those measured at 0.2 eV or more had the right sign. The works were compared with those of 62 pairs, mostly from liquid drops on ceramics or glass and then raised by 28% (the median by which the solid metals' calculated surface energies exceed their liquids' measured surface tensions), and were 0.76 J/m² too high on average, most of all on nitrides, SiC and diamond, and their differences were worse than predicting none (1.04 against 0.54 J/m²). The dipole is unchecked. Where two metals' barriers were calculated to differ by 0.65 eV or more, the measured difference was typically a third of that, so a ranking of metals is the calculation's, and may not hold in real contacts. The 25 electron barriers that were calculated at 0.6 eV or less, with 1.5 eV or more for holes, were 0.5 eV too low on average. About a fifth of the library was added after this comparison: most of its magnets, ordered alloys and semimetals, every crystal of over 24 atoms, and those with Pr, Nd or a noble gas. Eleven electron barriers with those metals, seven of them Cr's, were then 0.77 eV off, or 0.43 without Cr on BN, which was 2.2 eV too low. Three more were stopped unfinished.", "properties": {"electron barrier": {"bar": "missed, with an error in a change of substrate of 0.63 eV, against a bar of 0.40 and 1.31 for predicting no change", "least_change_taken_as_resolved": "0.65 eV"}, "hole barrier": {"bar": "missed, with an error in a change of substrate of 0.80 eV, against a bar of 0.40 and 1.71 for predicting no change", "least_change_taken_as_resolved": "0.8 eV"}}, "failed": {"a barrier's change between two metals on one substrate": "an error of 0.44 eV, against a bar of 0.40 and 0.38 for predicting no change", "work of separation": "an error in a change of 1.04 J/m², against a bar of 0.45 and 0.54 for predicting no change"}}, "known_limit": "Against measurements of liquid metals on crystals with a gap, this method's works of separation did worse than predicting no change. They are those of ideal, clean faces, and can be many times the measured ones, above all on diamond, SiC and nitrides.", "warnings": ["Nothing tests how far the two crystals would react in time, or whether this interface could be grown. Other faces, endings or oxygen contents can give very different values."], "substrate": {"formula": "MoTe2", "space_group": "P6_3/mmc", "lattice_lengths_A": [3.546, 3.546, 14.239], "face": "(0001)", "cells_in_the_ending": 1, "outer_planes_before_relaxing": "Te, Mo at 1.8 Å", "on_the_relaxed_bare_face": "each element's outermost atom lies at a depth of 0.0 Å for Te and 1.8 Å for Mo", "hse06_gap_eV": 1.21, "r2scan_rvv10_gap_without_spin_orbit_coupling_eV": 0.9, "spin_orbit_coupling_included": true, "bare_ionisation_energy_eV": 5.14, "bare_electron_affinity_eV": 3.93}, "film": {"formula": "V2B3", "space_group": "Cmcm", "lattice_lengths_A": [3.02, 18.328, 2.968], "face": "(010)", "cells_in_the_ending": 1, "outer_planes_before_relaxing": "V, B at 0.7 Å, B at 1.6 Å, V at 2.5 Å", "on_the_relaxed_bare_face": "each element's outermost atom lies at a depth of 0.0 Å for V and 0.6 Å for B", "note": "The lattice lengths are the unstrained crystal's, and the bare levels the strained film's.", "bare_work_function_eV": 4.1}, "fit": "6 cells of V₂B₃(010) on 5 of MoTe₂(0001), with [100] along [1-100], in 54.4 Å² and 180 atoms; the film is strained by +1.7% and −0.4% in the plane and −0.1% along its normal", "values": {"electron_barrier_eV": 0.34, "hole_barrier_eV": 0.86, "work_of_separation_J_per_m2": 1.72, "shortest_distance_across_A": 2.61, "interface_dipole_eV": -0.17}, "standard_errors": {}, "definitions": {"electron_barrier_eV": "The substrate's conduction edge less the Fermi level.", "hole_barrier_eV": "The Fermi level less the substrate's valence edge.", "work_of_separation_J_per_m2": "The energy to part the interface into two relaxed slabs, with the film still strained.", "shortest_distance_across_A": "The shortest distance between an atom of the substrate and one of the film.", "interface_dipole_eV": "How far joining raises the film's levels against the substrate's, from where a common vacuum level puts them."}, "search": ["the learned potential PET-MAD, with D3's dispersion, relaxed 32 placings, and has a work of separation of 2.13 J/m² for this one", "MoTe₂ ends, before relaxing and in one cell of its face, in Te, Mo at 1.8 Å", "V₂B₃ ends, before relaxing and in one cell of its face, in V, B at 0.7 Å, B at 1.6 Å, V at 2.5 Å"], "other_endings": [], "bonding": "shortest distance across 2.61 Å (V–Te, the film's atom first); contacts within 1.17 times their covalent radii and 0.7 Å of both atoms' shortest: V–Te 12.9 per nm² at 2.61–3.08 Å", "structure": {"cell_A": [[0.0, 6.142, 0.0], [-8.865, -3.071, 0.0], [0.0, 0.0, 57.6]], "symbols": "Te Mo Te Te Mo Te Te Mo Te Te Mo Te Te Mo Te Te Mo Te Te Mo Te Te Mo Te Te Mo Te Te Mo Te Te Mo Te Te Mo Te Te Mo Te Te Mo Te Te Mo Te Te Mo Te Te Mo Te Te Mo Te Te Mo Te Te Mo Te V B B V B B V B B V V B B V B B V B B V V B B V B B V B B V V B B V B B V B B V V B B V B B V B B V V B B V B B V B B V V B B V B B V B B V V B B V B B V B B V V B B V B B V B B V V B B V B B V B B V V B B V B B V B B V V B B V B B V B B V", "substrate_atoms": 60, "positions_from_the_learned_potential_A": [[-5.32, 1.02, 6.88], [-7.1, 2.05, 8.67], [-5.32, 1.02, 10.46], [-7.09, 2.05, 13.94], [-5.32, 1.02, 15.73], [-7.09, 2.05, 17.53], [-5.32, 1.02, 21.06], [-7.09, 2.05, 22.85], [-5.32, 1.02, 24.65], [-7.07, 2.05, 28.16], [-5.3, 0.98, 29.92], [-7.07, 2.04, 31.69], [-1.78, 1.02, 6.88], [-3.55, 2.05, 8.67], [-1.78, 1.02, 10.46], [-3.55, 2.05, 13.94], [-1.77, 1.02, 15.73], [-3.55, 2.05, 17.53], [-1.77, 1.02, 21.06], [-3.55, 2.05, 22.85], [-1.77, 1.02, 24.65], [-3.52, 2.03, 28.16], [-1.75, 1.02, 29.95], [-3.55, 2.04, 31.73], [-3.55, 4.09, 6.88], [-5.33, -1.02, 8.67], [-3.55, 4.09, 10.46], [-5.32, -1.02, 13.94], [-3.55, 4.09, 15.73], [-5.32, -1.02, 17.53], [-3.55, 4.09, 21.06], [-5.32, -1.02, 22.85], [-3.55, 4.09, 24.65], [-5.31, -1.05, 28.14], [-3.55, 4.09, 29.94], [-5.3, -0.99, 31.81], [-7.1, -2.05, 6.88], [-0.01, 2.05, 8.67], [-7.1, -2.05, 10.46], [0.0, 2.05, 13.94], [-7.09, -2.05, 15.73], [0.0, 2.05, 17.53], [-7.09, -2.05, 21.06], [0.0, 2.05, 22.85], [-7.09, -2.05, 24.65], [-8.85, -1.05, 28.14], [-7.08, -2.02, 29.95], [-8.86, -0.99, 31.8], [-0.0, 4.09, 6.88], [-1.78, 5.12, 8.67], [-0.01, 4.09, 10.46], [-1.77, 5.12, 13.94], [0.0, 4.09, 15.73], [-1.77, 5.12, 17.53], [0.0, 4.09, 21.06], [-1.77, 5.12, 22.85], [0.0, 4.09, 24.65], [-1.76, 5.1, 28.16], [-8.85, 0.98, 29.92], [-1.74, 5.11, 31.73], [-8.54, 0.52, 50.72], [-1.16, 2.05, 50.23], [-8.54, 2.06, 49.26], [-1.16, 3.59, 48.35], [-8.55, 2.06, 47.53], [-1.16, 2.06, 46.67], [-8.55, 0.52, 45.81], [-1.16, 5.13, 44.94], [-8.55, 2.06, 44.0], [-1.16, 3.59, 43.35], [-8.55, 2.06, 41.7], [-1.16, 3.59, 41.05], [-8.55, 0.52, 40.11], [-1.16, 5.13, 39.24], [-8.55, 0.52, 38.39], [-1.16, 3.59, 37.54], [-8.55, -1.01, 36.7], [-1.16, 3.59, 35.81], [-8.55, 0.53, 34.89], [-1.15, 2.06, 34.28], [-8.54, -2.55, 50.72], [-1.16, 5.12, 50.23], [-8.54, -1.01, 49.26], [-1.16, 0.52, 48.35], [-8.55, -1.01, 47.53], [-1.16, 5.13, 46.67], [-8.55, -2.55, 45.81], [-1.16, 2.06, 44.94], [-8.55, -1.01, 44.0], [-1.16, 0.52, 43.35], [-8.55, -1.01, 41.7], [-1.16, 0.52, 41.05], [-8.55, -2.55, 40.11], [-1.16, 2.06, 39.24], [-8.54, -2.55, 38.39], [-1.16, 0.52, 37.54], [-8.54, 2.06, 36.69], [-1.16, 0.53, 35.81], [-8.55, -2.56, 34.89], [-1.18, 5.13, 34.3], [-2.63, 3.59, 50.72], [-4.11, 2.05, 50.23], [-2.63, 5.13, 49.26], [-4.11, 3.59, 48.35], [-2.64, 5.13, 47.53], [-4.11, 2.06, 46.67], [-2.64, 3.59, 45.81], [-4.11, -1.01, 44.94], [-2.64, 5.13, 44.0], [-4.11, 3.59, 43.35], [-2.64, 5.13, 41.7], [-4.11, 3.59, 41.05], [-2.64, 3.59, 40.11], [-4.11, -1.01, 39.24], [-2.64, 3.59, 38.39], [-4.11, 3.59, 37.54], [-2.64, 2.06, 36.7], [-4.12, 3.6, 35.81], [-2.64, 3.59, 34.9], [-4.09, 2.06, 34.3], [-2.63, 0.52, 50.72], [-4.11, -1.02, 50.23], [-2.63, 2.06, 49.26], [-4.11, 0.52, 48.35], [-2.64, 2.06, 47.53], [-4.11, -1.01, 46.67], [-2.64, 0.52, 45.81], [-4.11, 2.06, 44.94], [-2.64, 2.06, 44.0], [-4.11, 0.52, 43.35], [-2.64, 2.06, 41.7], [-4.11, 0.52, 41.05], [-2.64, 0.52, 40.11], [-4.11, 2.06, 39.24], [-2.64, 0.52, 38.39], [-4.11, 0.52, 37.54], [-2.64, 5.13, 36.7], [-4.12, 0.51, 35.81], [-2.63, 0.52, 34.9], [-4.12, -1.01, 34.28], [-5.59, 3.59, 50.72], [-7.06, 2.05, 50.23], [-5.59, -1.01, 49.26], [-7.07, 3.59, 48.35], [-5.59, -1.01, 47.53], [-7.07, 2.06, 46.67], [-5.59, 3.59, 45.81], [-7.07, -1.01, 44.94], [-5.59, -1.01, 44.0], [-7.07, 3.59, 43.35], [-5.59, -1.01, 41.7], [-7.07, 3.59, 41.05], [-5.59, 3.59, 40.11], [-7.07, -1.01, 39.24], [-5.59, 3.59, 38.39], [-7.07, 3.6, 37.53], [-5.59, 2.06, 36.69], [-7.07, 3.61, 35.8], [-5.59, 3.58, 34.89], [-7.07, 2.05, 34.3], [-5.59, 0.52, 50.72], [-7.06, -1.02, 50.23], [-5.59, 2.06, 49.26], [-7.07, 0.52, 48.35], [-5.59, 2.06, 47.53], [-7.07, -1.01, 46.67], [-5.59, 0.52, 45.81], [-7.07, 2.06, 44.94], [-5.59, 2.06, 44.0], [-7.07, 0.52, 43.35], [-5.59, 2.06, 41.7], [-7.07, 0.52, 41.05], [-5.59, 0.52, 40.11], [-7.07, 2.06, 39.24], [-5.59, 0.52, 38.39], [-7.07, 0.52, 37.53], [-5.59, -1.01, 36.7], [-7.07, 0.5, 35.8], [-5.59, 0.53, 34.89], [-7.07, -1.01, 34.23]], "relaxed_positions_A": [[-5.32, 1.02, 6.88], [-7.1, 2.05, 8.67], [-5.32, 1.02, 10.46], [-7.09, 2.05, 13.94], [-5.32, 1.02, 15.73], [-7.09, 2.05, 17.53], [-5.32, 1.02, 21.06], [-7.09, 2.05, 22.85], [-5.32, 1.02, 24.65], [-7.08, 2.06, 28.13], [-5.32, 1.01, 29.9], [-7.08, 2.02, 31.72], [-1.78, 1.02, 6.88], [-3.55, 2.05, 8.67], [-1.78, 1.02, 10.46], [-3.55, 2.05, 13.94], [-1.77, 1.02, 15.73], [-3.55, 2.05, 17.53], [-1.77, 1.02, 21.06], [-3.55, 2.05, 22.85], [-1.77, 1.02, 24.65], [-3.53, 2.05, 28.13], [-1.77, 1.01, 29.93], [-3.56, 2.04, 31.72], [-3.55, 4.09, 6.88], [-5.33, -1.02, 8.67], [-3.55, 4.09, 10.46], [-5.32, -1.02, 13.94], [-3.55, 4.09, 15.73], [-5.32, -1.02, 17.53], [-3.55, 4.09, 21.06], [-5.32, -1.02, 22.85], [-3.55, 4.09, 24.65], [-5.31, -1.04, 28.15], [-3.52, 4.09, 29.93], [-5.28, -0.98, 31.76], [-7.1, -2.05, 6.88], [-0.01, 2.05, 8.67], [-7.1, -2.05, 10.46], [0.0, 2.05, 13.94], [-7.09, -2.05, 15.73], [0.0, 2.05, 17.53], [-7.09, -2.05, 21.06], [0.0, 2.05, 22.85], [-7.09, -2.05, 24.65], [-8.85, -1.04, 28.15], [-7.08, -2.06, 29.96], [-8.88, -0.98, 31.76], [-0.0, 4.09, 6.88], [-1.78, 5.12, 8.67], [-0.01, 4.09, 10.46], [-1.77, 5.12, 13.94], [0.0, 4.09, 15.73], [-1.77, 5.12, 17.53], [0.0, 4.09, 21.06], [-1.77, 5.12, 22.85], [0.0, 4.09, 24.65], [-1.76, 5.12, 28.13], [-8.85, 1.02, 29.91], [-1.73, 5.12, 31.72], [-8.54, 0.52, 50.76], [-1.16, 2.05, 50.26], [-8.54, 2.06, 49.29], [-1.16, 3.59, 48.38], [-8.55, 2.06, 47.56], [-1.16, 2.06, 46.7], [-8.55, 0.52, 45.84], [-1.16, 5.13, 44.98], [-8.55, 2.06, 44.04], [-1.16, 3.59, 43.39], [-8.55, 2.06, 41.73], [-1.16, 3.59, 41.08], [-8.55, 0.52, 40.14], [-1.16, 5.13, 39.28], [-8.55, 0.52, 38.42], [-1.16, 3.59, 37.56], [-8.55, -1.01, 36.72], [-1.16, 3.59, 35.81], [-8.55, 0.53, 34.9], [-1.14, 2.06, 34.27], [-8.54, -2.55, 50.76], [-1.16, 5.12, 50.26], [-8.54, -1.01, 49.29], [-1.16, 0.52, 48.38], [-8.55, -1.02, 47.56], [-1.16, 5.13, 46.7], [-8.55, -2.55, 45.84], [-1.16, 2.06, 44.98], [-8.55, -1.01, 44.04], [-1.16, 0.52, 43.39], [-8.55, -1.01, 41.73], [-1.16, 0.52, 41.08], [-8.55, -2.55, 40.14], [-1.16, 2.06, 39.28], [-8.55, -2.55, 38.42], [-1.16, 0.52, 37.55], [-8.54, 2.06, 36.72], [-1.16, 0.53, 35.81], [-8.55, -2.56, 34.9], [-1.17, 5.12, 34.31], [-2.63, 3.59, 50.76], [-4.11, 2.05, 50.26], [-2.63, 5.13, 49.29], [-4.11, 3.59, 48.38], [-2.64, 5.13, 47.56], [-4.11, 2.06, 46.7], [-2.64, 3.59, 45.84], [-4.11, -1.01, 44.98], [-2.64, 5.13, 44.04], [-4.11, 3.59, 43.39], [-2.64, 5.13, 41.73], [-4.11, 3.59, 41.08], [-2.64, 3.59, 40.14], [-4.11, -1.01, 39.28], [-2.64, 3.59, 38.42], [-4.11, 3.6, 37.56], [-2.64, 2.06, 36.72], [-4.12, 3.6, 35.81], [-2.64, 3.59, 34.9], [-4.1, 2.05, 34.31], [-2.63, 0.52, 50.76], [-4.11, -1.02, 50.26], [-2.63, 2.06, 49.29], [-4.11, 0.52, 48.38], [-2.64, 2.06, 47.56], [-4.11, -1.01, 46.7], [-2.64, 0.52, 45.84], [-4.11, 2.06, 44.98], [-2.64, 2.06, 44.04], [-4.11, 0.52, 43.39], [-2.64, 2.06, 41.73], [-4.11, 0.52, 41.08], [-2.64, 0.52, 40.14], [-4.11, 2.06, 39.28], [-2.64, 0.52, 38.42], [-4.11, 0.52, 37.56], [-2.63, 5.13, 36.72], [-4.11, 0.52, 35.81], [-2.64, 0.52, 34.9], [-4.13, -1.01, 34.27], [-5.59, 3.59, 50.76], [-7.07, 2.05, 50.26], [-5.59, -1.01, 49.29], [-7.07, 3.59, 48.38], [-5.59, -1.02, 47.56], [-7.07, 2.06, 46.7], [-5.59, 3.59, 45.84], [-7.07, -1.01, 44.98], [-5.59, -1.01, 44.04], [-7.07, 3.59, 43.39], [-5.59, -1.01, 41.73], [-7.07, 3.59, 41.08], [-5.59, 3.59, 40.14], [-7.07, -1.01, 39.28], [-5.59, 3.59, 38.42], [-7.07, 3.6, 37.55], [-5.59, 2.06, 36.72], [-7.07, 3.61, 35.8], [-5.59, 3.58, 34.9], [-7.07, 2.05, 34.33], [-5.59, 0.52, 50.76], [-7.07, -1.02, 50.26], [-5.59, 2.06, 49.29], [-7.07, 0.52, 48.38], [-5.59, 2.06, 47.56], [-7.07, -1.01, 46.7], [-5.59, 0.52, 45.84], [-7.07, 2.06, 44.98], [-5.59, 2.06, 44.04], [-7.07, 0.52, 43.39], [-5.59, 2.06, 41.73], [-7.07, 0.52, 41.08], [-5.59, 0.52, 40.14], [-7.07, 2.06, 39.28], [-5.59, 0.52, 38.42], [-7.07, 0.52, 37.56], [-5.59, -1.01, 36.72], [-7.07, 0.5, 35.81], [-5.59, 0.53, 34.9], [-7.07, -1.01, 34.25]], "largest_force_eV_per_A": 0.035}, "run_times": ["structure search with the learned potential PET-MAD and D3 (180 atoms): 226 s on 16 vCPUs (AMD EPYC).", "r²SCAN+rVV10 potentials and edges of a bulk crystal in our DFT code (6 atoms): 4 s on 16 vCPUs (AMD EPYC).", "HSE06 band edges of a bulk crystal in our DFT code (6 atoms): 31 s on 16 vCPUs (Intel Xeon).", "r²SCAN+rVV10 relaxation of a slab in our DFT code, 3 runs (60 to 180 atoms): 34 to 948 s each on 16 vCPUs (AMD EPYC, Intel Xeon).", "r²SCAN+rVV10 single point of a slab in our DFT code (180 atoms): 362 s on 60 vCPUs (Intel Xeon).", "r²SCAN+rVV10 single point of a slab in our DFT code, 2 runs (60 to 120 atoms): 162 to 220 s each on 16 vCPUs (Intel Xeon)."]}